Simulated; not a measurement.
{"formula": "Y10Ge3Se7", "space_group": "C2/m", "property": "Bader charges", "method": {"name": "r²SCAN, with Bader's analysis of the density", "program": "our DFT code", "known_error": "In our tests on over 100 crystals, our DFT code's and VASP's mean charges of an element differed by 0.01 e in the median, and by about 0.3 e at most, in perchlorates, where our DFT code's match a calculation with all the electrons."}, "notes": ["A Bader charge is not an oxidation state: in a salt it's usually smaller, and in an alloy it also counts how the atoms share the space.", "Our own script averages the atoms' charges, and gives any maximum of the density on a bond between two like atoms of a non-metal or metalloid to those atoms.", "Electrons between the atoms, as in an electride, count as an atom's unless the density has a maximum there."], "structure": {"cell": {"a": 7.116, "b": 20.509, "c": 7.133, "beta": 109.64}, "sites": [["Y", "4i", 0.2433, 0, 0.7595], ["Y", "8j", 0.2498, 0.2027, 0.737], ["Y", "8j", 0.2504, 0.0997, 0.2496], ["Ge", "2a", 0, 0, 0], ["Ge", "4h", 0, 0.302, 0.5], ["Se", "2d", 0, 0.5, 0.5], ["Se", "4g", 0, 0.2002, 0], ["Se", "4g", 0, 0.399, 0], ["Se", "4h", 0, 0.0989, 0.5]], "relaxed_in": "r²SCAN", "starting_structure": "a guess, made by putting other elements into another crystal's structure, and relaxing or resizing it with learned potentials"}, "values": {"mean_charges_e": {"Y": 1.74, "Ge": -2.16, "Se": -1.56}, "mean_basin_volumes_Å3": {"Y": 16.1, "Ge": 34.8, "Se": 32.1}}, "ground_state": {"method": "r²SCAN", "program": "our DFT code", "energy_above_hull_meV_per_atom": 0, "magnetic_order": "none"}, "run_times": {"this_property": ["Our DFT code, r²SCAN single point with Bader charges (20 atoms, 240 k-points): 20 s on 16 vCPUs (AMD EPYC)."]}}